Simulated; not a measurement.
{"formula": "Y6NiS4", "space_group": "Cmcm", "property": "magnetic ground state among collinear orders", "method": {"name": "r²SCAN", "program": "dft", "known_error": "On metals of V to Ni other than oxides and halides in our tests, it told rightly whether a magnet has a net moment or is an antiferromagnet in 82 of 96, made strong magnets' net moments 14% too large on average, and gave moments to 13 of 22 that have no magnetic order. Its competing phases and elements may have used any of our builds. Put on one zero, their energies agreed within 0.13 meV per atom in nine of ten, but about one magnetic run in fifty ended in another state."}, "notes": ["The moments are spins alone, and a site's is that within a sphere whose radius is about 0.4 of its atom's shortest bond.", "A label such as Y2 counts that element's sites, in the structure's order.", "The polarisation is averaged over about 0.1 eV."], "caution": "Some of these results are doubtful; see the notes after them.", "structure": {"cell": {"a": 3.822, "b": 12.871, "c": 20.102}, "sites": [["Y", "4a", 0, 0, 0], ["Y", "4c", 0, 0.1783, 0.25], ["Y", "8f", 0, 0.2736, 0.5871], ["Y", "8f", 0, 0.4419, 0.1666], ["Ni", "4c", 0, 0.8352, 0.25], ["S", "8f", 0, 0.0859, 0.1245], ["S", "8f", 0, 0.3604, 0.0393]], "relaxed_in": "r²SCAN", "starting_structure": "a guess, made by putting other elements into another crystal's structure, and relaxing or resizing it with learned potentials"}, "values": {"magnetic_order": "ferromagnetic", "kind_of_order_is_decided_in_this_method": false, "net_moment_μB_per_formula_unit": 0.55, "magnetisation_T": 0.026, "site_moments_μB": {"Y2": 0.03, "Y4": 0.04, "Ni": 0.07}, "spin_polarisation_at_fermi_level_percent": 3, "list_of_orders": [{"order": "parallel spins", "energy_meV_per_magnetic_atom": 0}, {"order": "no moments", "energy_meV_per_magnetic_atom": 3.6}]}, "ground_state": {"method": "r²SCAN", "program": "dft", "energy_above_hull_meV_per_atom": 6}, "notes_on_the_results": {"notes": ["By their coarse meshes of k-points, the list's energies can be several meV off.", "The magnetic order is undecided, since a rougher run with opposed spins, which are slight within the atomic spheres, ended near or below parallel spins and wasn't followed up. The values are for the lowest of the other states. DFT often gives a metal weak moments that the real one lacks, so this one's may not be real.", "No state is clearly lower than this one, of those found from five collinear starts. The list's distances and energies, per magnetic atom, are from rougher runs with fewer k-points, on the structure relaxed from parallel spins. With the two compared states relaxed and with the full k-points, the best other state lies 4.4 meV per magnetic atom higher. Most of the moment lies outside the spheres of the atoms that count as magnetic, so these energies aren't couplings between those atoms' spins. One rougher run, whose opposed spins are slight within the atomic spheres, ended 1.3 meV per magnetic atom below parallel spins, and isn't counted among the other states. So parallel spins may lead by less or not at all. The atoms that count as magnetic here are 1/3 of the Y and all of the Ni."]}}